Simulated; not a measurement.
{"formula": "Ir2ZrSn", "space_group": "P6_3/mmc", "property": "Bader charges", "method": {"name": "r²SCAN, with Bader's analysis of the density", "program": "our DFT code", "known_error": "In our tests on over 100 crystals, our DFT code's and VASP's mean charges of an element differed by 0.01 e in the median, and by about 0.3 e at most, in perchlorates, where our DFT code's match a calculation with all the electrons."}, "notes": ["A Bader charge is not an oxidation state: in a salt it's usually smaller, and in an alloy it also counts how the atoms share the space.", "Our own script averages the atoms' charges, and gives any maximum of the density on a bond between two like atoms of a non-metal or metalloid to those atoms.", "Electrons between the atoms, as in an electride, count as an atom's unless the density has a maximum there.", "The values leave out spin–orbit coupling."], "values": {"mean_charges_e": {"Ir": -1.27, "Zr": 1.82, "Sn": 0.71}, "mean_basin_volumes_Å3": {"Zr": 13.3, "Ir": 21.4, "Sn": 16.8}}, "structure": {"cell": {"a": 4.391, "c": 8.732}, "sites": [["Zr", "2c", "1/3", "2/3", 0.25], ["Ir", "4f", "1/3", "2/3", 0.5971], ["Sn", "2a", 0, 0, 0]], "relaxed_in": "r²SCAN", "starting_structure": "a guess, made by putting other elements into a known structure and scaling its cell"}, "ground_state": {"method": "r²SCAN", "program": "our DFT code", "energy_above_hull_meV_per_atom": 86, "magnetic_order": "none"}, "run_times": {"this_property": ["Our DFT code, r²SCAN single point with Bader charges (8 atoms, 726 k-points): 20 s on 4 vCPUs (AMD EPYC)."]}}